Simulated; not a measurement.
{"formula": "LaPtAgAl2", "space_group": "P4/nmm", "property": "Bader charges", "method": {"name": "r²SCAN, with Bader's analysis of the density", "program": "our DFT code", "known_error": "In our tests on over 100 crystals, our DFT code's and VASP's mean charges of an element differed by 0.01 e in the median, and by about 0.3 e at most, in perchlorates, where our DFT code's match a calculation with all the electrons."}, "notes": ["Sites are numbered by element in the order of the structure's list, and are given only where an element's atoms differ by 0.05 e or more.", "A Bader charge is not an oxidation state: in a salt it's usually smaller, and in an alloy it also counts how the atoms share the space.", "Our own script averages the atoms' charges, and gives any maximum of the density on a bond between two like atoms of a non-metal or metalloid to those atoms.", "Electrons between the atoms, as in an electride, count as an atom's unless the density has a maximum there.", "The values leave out spin–orbit coupling."], "values": {"mean_charges_e": {"La": 1.58, "Pt": -3.26, "Ag": -1.18, "Al": 1.43}, "charges_of_unlike_sites_e": {"Al1": 1.74, "Al2": 1.12}, "mean_basin_volumes_Å3": {"La": 22.2, "Pt": 34.7, "Ag": 25.4, "Al": 9.9}}, "structure": {"origin_choice": 2, "cell": {"a": 4.391, "c": 10.593}, "sites": [["La", "2c", 0.25, 0.25, 0.2602], ["Pt", "2c", 0.25, 0.25, 0.6248], ["Ag", "2a", 0.75, 0.25, 0], ["Al", "2b", 0.75, 0.25, 0.5], ["Al", "2c", 0.25, 0.25, 0.8585]], "relaxed_in": "r²SCAN", "starting_structure": "a guess, made by putting other elements into another crystal's structure, and relaxing or resizing it with learned potentials"}, "ground_state": {"method": "r²SCAN", "program": "our DFT code", "energy_above_hull_meV_per_atom": 3, "magnetic_order": "none"}, "run_times": {"this_property": ["Our DFT code, r²SCAN single point with Bader charges (10 atoms, 432 k-points): 30 s on 4 vCPUs (AMD EPYC)."]}}